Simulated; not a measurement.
{"subject": "Diffusion of Cl along the Σ5 (210)[001] symmetric tilt boundary of Rh (fcc)", "series": ["Solutes and the host's own atoms diffusing along the Σ5 (210)[001] symmetric tilt boundary of Rh (fcc), in which the moving element changes", "Diffusion of Cl along grain boundaries of Rh (fcc), in which the boundary changes", "Diffusion of Cl along the Σ5 (210)[001] symmetric tilt boundary of metals, in which the host changes"], "method": "Plane-wave PAW r²SCAN, at a cutoff of 450 eV, with no spin–orbit coupling, zero-point energy, tunnelling or entropy. The periodic cell has 150 sites and one defect, 8.5 Å from its images. Its size is fixed, as are the atoms at its second boundary, 13.1 Å away. The perfect crystal's cell has 108 sites, and meshes that are about as dense. A learned potential proposed the defect's forms and the hops between them, some of several atoms at once, within about 4.5 Å of the boundary. An optimiser of ours then relaxed on r²SCAN's forces the forms that might be lowest, and the forms and saddles of the lowest routes, aiming at 0.03 eV/Å, on 5 k-points and with a Gaussian smearing of 0.25 eV. Those runs had no spin. It passed by those of the host's hops that the potential, corrected by the case's DFT results, put about 0.3 eV or more under their route's top. For some lesser hop it found only a path that stays under the route's top, and no saddle. Hops in which atoms pass from site to site in a ring round the cell were left out. Each relaxed hop was traced from end to end, in steps that move no atom by more than about 1 Å, so a short one may have no points but its ends and its top. No frequencies were calculated. Each energy is a single point on 25 k-points, with a search for lower electronic states, extrapolated from a smearing of 0.15 eV. There the program solves a few k-points and interpolates to the rest, and the search's trials take a coarser mesh. The other methods are such single points on r²SCAN's deciding structures, on 25 k-points, scaled to their own volume of Rh: PBEsol (390 eV, lengths × 0.9943) and RPBE (390 eV, lengths × 1.0142). Lengths, charges and moments are r²SCAN's. A route is a chain of hops that carries Cl on without end, at least partly along the named direction, and its migration barrier is its highest point over that defect's lowest form. A guest and its vacancy or extra atom travel together, within about half the cell's width, so routes on which they part are left out. Each activation energy counts from the lowest state in its own cell, so where the boundary binds the mover it can have a higher one than the crystal and still carry more. An activation energy adds the cost of forming that defect from the lowest state of Cl in the same cell, with the host's atoms taken from or given to the perfect crystal.", "known_errors": "In random cases without a gap, a second search, twice as hard and on another potential, changed the easiest direction's value by 0.03 eV on average (2% of the mean value), and by over 0.1 eV in 4 of 32, and the other direction's by 0.02 eV on average (1% of the mean value), and by over 0.1 eV in 3 of 32. In tests, mostly of metals' grain boundaries, a new search in a cell of about twice the area changed the easiest direction's value by 0.15 eV on average (8% of the mean value), and by over 0.1 eV in 7 of 12, and the other direction's by 0.13 eV on average (6% of the mean value), and by over 0.1 eV in 3 of 11. One ordered boundary or interface at 0 K isn't a real one, which is more disordered and has many routes.", "lab_check": "This sort missed its lab check, of activation energies in metals. Differences between guests in one metal were off by 0.41 eV, or 148% of their measured size. Differences between metals' self-diffusion were off by 0.50 eV, or 54% of their measured size. Most guests' measurements are of the triple product, which includes segregation, and were compared with the route's top over the guest in the perfect crystal. The median of three of our higher-energy boundaries stood for a polycrystal. Each was taken in its easiest direction, though a real polycrystal needs the harder ones too.", "clean_boundary": {"method": "r²SCAN", "crystal": "fcc", "sigma": 5, "disorientation_deg": 36.87, "energy_J_m2": 1.457, "excess_volume_A": 0.38, "work_of_separation_J_m2": 4.15, "roomiest_hole_radius_A": 2.2, "roomiest_hole_radius_in_the_bulk_A": 1.9, "repeat_in_coincidence_cells": 1, "found_by": "A search of 1,798 trials on interatomic potentials, ranked by the learned PET-MAD, varied the grains' slide, the boundary's number of atoms and its repeat, at the crystal's composition. r²SCAN relaxed the lowest candidates, and this is the lowest of those that ended soundly, or the simplest that ties with it."}, "in_the_perfect_crystal": [{"defect": "Cl on a site", "searched": {"PET-MAD": {"starts": 5, "forms": 1}, "r²SCAN": {"forms": 1}}, "forms": [{"form": "A", "Cl": {"neighbours_A": {"Rh": [2.41, 2.41, 2.41, 2.41]}, "next_atom_beyond_those_A": 2.79, "Voronoi_volume_A3": 14.2, "from_the_nearest_Rh_site_A": 0.52, "Bader_charge_e": -0.4}, "over_the_lowest_form_eV": {"r²SCAN": 0.0}}], "lowest_form_over_the_lowest_state_of_Cl_here_eV": {"r²SCAN": 0.0, "PBEsol": 0.0, "RPBE": 0.0}}, {"defect": "Cl in place of Rh, with one Rh vacancy", "searched": {"PET-MAD": {"starts": 20, "forms": 5, "paths": 13}, "r²SCAN": {"forms": 2, "paths": 1, "further_tops_looked_at": 1}}, "forms": [{"form": "A", "Cl": {"neighbours_A": {"Rh": [2.36, 2.36, 2.36, 2.36]}, "next_atom_beyond_those_A": 3.04, "Voronoi_volume_A3": 17.0, "from_the_nearest_Rh_site_A": 1.34, "Bader_charge_e": -0.42}, "emptiest_Rh_site_before_it_was_emptied": {"neighbours_A": {"Rh": [2.69, 2.69, 2.69, 2.69, 2.69, 2.69, 2.69, 2.69, 2.69, 2.69, 2.69, 2.69]}, "next_atom_beyond_those_A": 3.8, "Voronoi_volume_A3": 13.7}, "nearest_atom_to_that_site_now_A": 1.35, "Cl_to_that_A": 1.35, "over_the_lowest_form_eV": {"r²SCAN": 0.0}}, {"form": "B", "Cl": {"neighbours_A": {"Rh": [2.41, 2.41, 2.42, 2.42]}, "next_atom_beyond_those_A": 2.76, "Voronoi_volume_A3": 14.3, "from_the_nearest_Rh_site_A": 0.54, "Bader_charge_e": -0.41}, "emptiest_Rh_site_before_it_was_emptied": {"neighbours_A": {"Rh": [2.69, 2.69, 2.69, 2.69, 2.69, 2.69, 2.69, 2.69, 2.69, 2.69, 2.69, 2.69]}, "next_atom_beyond_those_A": 3.8, "Voronoi_volume_A3": 13.7}, "nearest_atom_to_that_site_now_A": 2.59, "Cl_to_that_A": 4.21, "over_the_lowest_form_eV": {"r²SCAN": 1.24}}], "lowest_form_over_the_lowest_state_of_Cl_here_eV": {"r²SCAN": 0.44, "PBEsol": 0.79, "RPBE": 0.46}, "main_hops": [{"hop": 1, "between_forms": ["A", "B"], "atoms_that_move_A": [["Rh", 2.57], ["Cl", 1.02]], "Cl_at_the_top": {"neighbours_A": {"Rh": [2.35, 2.37, 2.38, 2.38, 2.45]}, "next_atom_beyond_those_A": 2.99, "Voronoi_volume_A3": 15.2, "Bader_charge_e": -0.4}, "top_over_its_two_ends_eV": {"r²SCAN": [2.29, 1.04]}, "top_over_the_lowest_form_eV": {"r²SCAN": 2.29}}], "lowest_route_in_any_direction": {"hops_in_a_repeat": 4, "repeat_A": 2.69, "highest_hop": 1, "migration_barrier_eV": {"r²SCAN": 2.29, "PBEsol": 2.39, "RPBE": 2.13}}}, {"defect": "Cl as an interstitial, or on a site beside an interstitial Rh atom", "searched": {"PET-MAD": {"starts": 44, "forms": 3, "paths": 24}, "r²SCAN": {"forms": 2, "paths": 1}}, "forms": [{"form": "A", "Cl": {"neighbours_A": {"Rh": [2.15, 2.15, 2.15, 2.15, 2.15, 2.15]}, "next_atom_beyond_those_A": 3.34, "Voronoi_volume_A3": 9.9, "from_the_nearest_Rh_site_A": 1.9, "Bader_charge_e": -0.42}, "over_the_lowest_form_eV": {"r²SCAN": 0.0}}, {"form": "B", "Cl": {"neighbours_A": {"Rh": [2.06, 2.06, 2.06, 2.06]}, "next_atom_beyond_those_A": 3.18, "Voronoi_volume_A3": 11.9, "from_the_nearest_Rh_site_A": 1.65, "Bader_charge_e": -0.31}, "over_the_lowest_form_eV": {"r²SCAN": 0.41}}], "lowest_form_over_the_lowest_state_of_Cl_here_eV": {"r²SCAN": 2.51, "PBEsol": 2.51, "RPBE": 2.36}, "main_hops": [{"hop": 1, "between_forms": ["B", "A"], "atoms_that_move_A": [["Cl", 1.65]], "Cl_at_the_top": {"neighbours_A": {"Rh": [2.04, 2.04, 2.04, 2.41, 2.61, 2.61, 2.62]}, "next_atom_beyond_those_A": 3.12, "Voronoi_volume_A3": 11.1, "Bader_charge_e": -0.4}, "top_over_its_two_ends_eV": {"r²SCAN": [0.95, 1.36]}, "top_over_the_lowest_form_eV": {"r²SCAN": 1.36}}], "lowest_route_in_any_direction": {"hops_in_a_repeat": 2, "repeat_A": 2.69, "highest_hop": 1, "migration_barrier_eV": {"r²SCAN": 1.36, "PBEsol": 1.51, "RPBE": 1.23}}}], "at_the_boundary": [{"defect": "Cl on a site", "searched": {"PET-MAD": {"starts": 27, "forms": 11}, "r²SCAN": {"forms": 4}}, "forms": [{"form": "A", "Cl": {"height_A": 1.05, "neighbours_A": {"Rh": [2.26, 2.35, 2.39, 2.4, 2.65]}, "next_atom_beyond_those_A": 2.99, "Voronoi_volume_A3": 15.3, "from_the_nearest_Rh_site_A": 0.72, "Bader_charge_e": -0.41}, "over_the_lowest_form_eV": {"r²SCAN": 0.0}}, {"form": "B", "Cl": {"height_A": 1.02, "neighbours_A": {"Rh": [2.27, 2.36, 2.42, 2.42, 2.63, 2.87]}, "next_atom_beyond_those_A": 2.96, "Voronoi_volume_A3": 14.9, "from_the_nearest_Rh_site_A": 0.58, "Bader_charge_e": -0.44}, "over_the_lowest_form_eV": {"r²SCAN": 0.06}}, {"form": "C", "Cl": {"height_A": 1.13, "neighbours_A": {"Rh": [2.27, 2.36, 2.4, 2.45, 2.66, 2.87]}, "next_atom_beyond_those_A": 2.92, "Voronoi_volume_A3": 14.9, "from_the_nearest_Rh_site_A": 0.57, "Bader_charge_e": -0.44}, "over_the_lowest_form_eV": {"r²SCAN": 0.06}}], "lowest_form_over_the_lowest_state_of_Cl_here_eV": {"r²SCAN": 0.0, "PBEsol": 0.0, "RPBE": 0.0}}, {"defect": "Cl in place of Rh, with one Rh vacancy", "searched": {"PET-MAD": {"starts": 252, "forms": 204, "paths": 517}, "r²SCAN": {"forms": 14, "paths": 11, "further_tops_looked_at": 7}}, "forms": [{"form": "A", "Cl": {"height_A": 0.05, "neighbours_A": {"Rh": [2.41, 2.44, 2.45, 2.57]}, "next_atom_beyond_those_A": 3.25, "Voronoi_volume_A3": 19.4, "from_the_nearest_Rh_site_A": 1.48, "Bader_charge_e": -0.41}, "emptiest_Rh_site_before_it_was_emptied": {"height_A": 1.15, "neighbours_A": {"Rh": [2.37, 2.58, 2.58, 2.6, 2.6, 2.65, 2.65, 2.78, 2.78, 2.85]}, "next_atom_beyond_those_A": 3.63, "Voronoi_volume_A3": 14.3}, "nearest_atom_to_that_site_now_A": 1.53, "Cl_to_that_A": 1.53, "over_the_lowest_form_eV": {"r²SCAN": 0.0}}, {"form": "B", "Cl": {"height_A": 0.49, "neighbours_A": {"Rh": [2.29, 2.39, 2.4]}, "next_atom_beyond_those_A": 3.01, "Voronoi_volume_A3": 19.0, "from_the_nearest_Rh_site_A": 1.06, "Bader_charge_e": -0.43}, "emptiest_Rh_site_before_it_was_emptied": {"height_A": 1.22, "neighbours_A": {"Rh": [2.37, 2.59, 2.59, 2.6, 2.61, 2.64, 2.64, 2.79, 2.83, 2.83]}, "next_atom_beyond_those_A": 3.64, "Voronoi_volume_A3": 14.4}, "nearest_atom_to_that_site_now_A": 1.73, "Cl_to_that_A": 1.73, "over_the_lowest_form_eV": {"r²SCAN": 0.02}}, {"form": "C", "Cl": {"height_A": 0.41, "neighbours_A": {"Rh": [2.28, 2.39, 2.39]}, "next_atom_beyond_those_A": 2.98, "Voronoi_volume_A3": 18.9, "from_the_nearest_Rh_site_A": 1.05, "Bader_charge_e": -0.43}, "emptiest_Rh_site_before_it_was_emptied": {"height_A": 1.15, "neighbours_A": {"Rh": [2.37, 2.58, 2.58, 2.6, 2.6, 2.65, 2.65, 2.78, 2.78, 2.85]}, "next_atom_beyond_those_A": 3.63, "Voronoi_volume_A3": 14.3}, "nearest_atom_to_that_site_now_A": 1.8, "Cl_to_that_A": 1.8, "over_the_lowest_form_eV": {"r²SCAN": 0.08}}, {"form": "D", "Cl": {"height_A": 1.16, "neighbours_A": {"Rh": [2.43, 2.45, 2.46, 2.48, 2.5]}, "next_atom_beyond_those_A": 3.22, "Voronoi_volume_A3": 17.9, "from_the_nearest_Rh_site_A": 1.17, "Bader_charge_e": -0.45}, "emptiest_Rh_site_before_it_was_emptied": {"height_A": 1.87, "neighbours_A": {"Rh": [2.61, 2.64, 2.64, 2.7, 2.71, 2.71, 2.73, 2.74, 2.74, 2.76, 2.76]}, "next_atom_beyond_those_A": 3.66, "Voronoi_volume_A3": 15.0}, "nearest_atom_to_that_site_now_A": 1.53, "Cl_to_that_A": 1.53, "over_the_lowest_form_eV": {"r²SCAN": 0.12}}, {"form": "E", "Cl": {"height_A": 1.24, "neighbours_A": {"Rh": [2.44, 2.45, 2.46, 2.48]}, "next_atom_beyond_those_A": 3.05, "Voronoi_volume_A3": 18.1, "from_the_nearest_Rh_site_A": 1.19, "Bader_charge_e": -0.43}, "emptiest_Rh_site_before_it_was_emptied": {"height_A": 1.87, "neighbours_A": {"Rh": [2.61, 2.64, 2.64, 2.7, 2.71, 2.71, 2.73, 2.74, 2.74, 2.76, 2.76]}, "next_atom_beyond_those_A": 3.66, "Voronoi_volume_A3": 15.0}, "nearest_atom_to_that_site_now_A": 1.51, "Cl_to_that_A": 1.51, "over_the_lowest_form_eV": {"r²SCAN": 0.38}}, {"form": "F", "Cl": {"height_A": 0.54, "neighbours_A": {"Rh": [2.41, 2.42, 2.42]}, "next_atom_beyond_those_A": 2.89, "Voronoi_volume_A3": 19.6, "from_the_nearest_Rh_site_A": 1.41, "Bader_charge_e": -0.43}, "emptiest_Rh_site_before_it_was_emptied": {"height_A": 1.87, "neighbours_A": {"Rh": [2.61, 2.64, 2.64, 2.7, 2.71, 2.71, 2.73, 2.74, 2.74, 2.76, 2.76]}, "next_atom_beyond_those_A": 3.66, "Voronoi_volume_A3": 15.0}, "nearest_atom_to_that_site_now_A": 1.53, "Cl_to_that_A": 1.53, "over_the_lowest_form_eV": {"r²SCAN": 0.76}}, {"form": "G", "Cl": {"height_A": 1.09, "neighbours_A": {"Rh": [2.26, 2.34, 2.38, 2.39, 2.57]}, "next_atom_beyond_those_A": 2.95, "Voronoi_volume_A3": 15.0, "from_the_nearest_Rh_site_A": 0.71, "Bader_charge_e": -0.41}, "emptiest_Rh_site_before_it_was_emptied": {"height_A": 1.22, "neighbours_A": {"Rh": [2.37, 2.59, 2.59, 2.6, 2.61, 2.64, 2.64, 2.79, 2.83, 2.83]}, "next_atom_beyond_those_A": 3.64, "Voronoi_volume_A3": 14.4}, "nearest_atom_to_that_site_now_A": 2.13, "Cl_to_that_A": 4.03, "over_the_lowest_form_eV": {"r²SCAN": 0.81}}], "lowest_form_over_the_lowest_state_of_Cl_here_eV": {"r²SCAN": 0.3, "PBEsol": 0.55, "RPBE": 0.24}, "main_hops": [{"hop": 1, "between_forms": ["B", "G"], "atoms_that_move_A": [["Rh", 2.78], ["Cl", 1.06]], "Cl_at_the_top": {"height_A": 0.48, "neighbours_A": {"Rh": [2.28, 2.39, 2.4]}, "next_atom_beyond_those_A": 2.95, "Voronoi_volume_A3": 18.3, "Bader_charge_e": -0.43}, "top_over_its_two_ends_eV": {"r²SCAN": [1.08, 0.29]}, "top_over_the_lowest_form_eV": {"r²SCAN": 1.1}}, {"hop": 2, "between_forms": ["G", "E"], "atoms_that_move_A": [["Rh", 2.42], ["Cl", 0.88]], "Cl_at_the_top": {"height_A": 1.21, "neighbours_A": {"Rh": [2.38, 2.43, 2.46, 2.49, 2.53]}, "next_atom_beyond_those_A": 3.05, "Voronoi_volume_A3": 16.0, "Bader_charge_e": -0.43}, "top_over_its_two_ends_eV": {"r²SCAN": [0.48, 0.91]}, "top_over_the_lowest_form_eV": {"r²SCAN": 1.3}}, {"hop": 3, "between_forms": ["one that isn't listed", "one that isn't listed"], "atoms_that_move_A": [["Rh", 2.59]], "Rh_at_the_top": {"height_A": 1.13, "neighbours_A": {"Rh": [2.42, 2.51, 2.54, 2.6, 2.77, 2.79]}, "next_atom_beyond_those_A": 3.15, "Voronoi_volume_A3": 17.9, "Bader_charge_e": 0.03}, "top_over_the_lowest_form_eV": {"r²SCAN": 1.74}}, {"hop": 4, "between_forms": ["F", "D"], "atoms_that_move_A": [["Rh", 2.95], ["Cl", 1.49]], "Cl_at_the_top": {"height_A": 0.54, "neighbours_A": {"Rh": [2.4, 2.4, 2.41]}, "next_atom_beyond_those_A": 2.8, "Voronoi_volume_A3": 19.1, "Bader_charge_e": -0.43}, "top_over_its_two_ends_eV": {"r²SCAN": [1.01, 1.65]}, "top_over_the_lowest_form_eV": {"r²SCAN": 1.77}}], "lowest_route_along_[001]": {"hops_in_a_repeat": 7, "repeat_A": {"[001]": 3.8, "[1-20]": 0.0}, "highest_hop": 2, "migration_barrier_eV": {"r²SCAN": 1.3, "PBEsol": 1.27, "RPBE": 1.25}}, "lowest_route_along_[1-20]": {"hops_in_a_repeat": 13, "repeat_A": {"[001]": 1.9, "[1-20]": 4.25}, "highest_hop": 4, "migration_barrier_eV": {"r²SCAN": 1.77, "PBEsol": 1.97, "RPBE": 1.63}}}, {"defect": "Cl as an interstitial, or on a site beside an interstitial Rh atom", "searched": {"PET-MAD": {"starts": 162, "forms": 42, "paths": 750}, "r²SCAN": {"forms": 4, "paths": 6, "further_tops_looked_at": 23}}, "forms": [{"form": "A", "Cl": {"height_A": 0.04, "neighbours_A": {"Rh": [2.21, 2.23, 2.23, 2.31, 2.33]}, "next_atom_beyond_those_A": 3.02, "Voronoi_volume_A3": 13.1, "from_the_nearest_Rh_site_A": 1.69, "Bader_charge_e": -0.42}, "over_the_lowest_form_eV": {"r²SCAN": 0.0}}, {"form": "B", "Cl": {"height_A": 1.05, "neighbours_A": {"Rh": [2.31, 2.34, 2.41, 2.44, 2.59, 2.62]}, "next_atom_beyond_those_A": 3.04, "Voronoi_volume_A3": 14.6, "from_the_nearest_Rh_site_A": 0.74, "Bader_charge_e": -0.44}, "Rh_atom_farthest_off_a_site": {"height_A": 0.28, "neighbours_A": {"Rh": [2.33, 2.47, 2.51, 2.54, 2.54, 2.61, 2.77, 2.85, 2.85], "Cl": [2.62]}, "next_atom_beyond_those_A": 3.35, "Voronoi_volume_A3": 13.2, "from_the_nearest_Rh_site_A": 2.0}, "Cl_to_that_A": 2.62, "host_atoms_well_off_their_sites": 1, "over_the_lowest_form_eV": {"r²SCAN": 0.33}}, {"form": "C", "Cl": {"height_A": 0.04, "neighbours_A": {"Rh": [2.21, 2.22, 2.25, 2.25, 2.29, 2.3]}, "next_atom_beyond_those_A": 3.37, "Voronoi_volume_A3": 12.0, "from_the_nearest_Rh_site_A": 1.9, "Bader_charge_e": -0.44}, "over_the_lowest_form_eV": {"r²SCAN": 0.4}}], "lowest_form_over_the_lowest_state_of_Cl_here_eV": {"r²SCAN": 0.58, "PBEsol": 0.61, "RPBE": 0.6}, "main_hops": [{"hop": 1, "between_forms": ["A", "A"], "atoms_that_move_A": [["Cl", 2.34]], "Cl_at_the_top": {"height_A": 0.03, "neighbours_A": {"Rh": [2.3, 2.33, 2.33]}, "next_atom_beyond_those_A": 2.69, "Voronoi_volume_A3": 15.3, "Bader_charge_e": -0.44}, "top_over_its_two_ends_eV": {"r²SCAN": [0.38, 0.38]}, "top_over_the_lowest_form_eV": {"r²SCAN": 0.38}}, {"hop": 2, "between_forms": ["B", "C"], "atoms_that_move_A": [["Rh", 2.04], ["Cl", 1.88]], "Cl_at_the_top": {"height_A": 1.07, "neighbours_A": {"Rh": [2.17, 2.19, 2.19, 2.2]}, "next_atom_beyond_those_A": 2.6, "Voronoi_volume_A3": 13.4, "Bader_charge_e": -0.4}, "top_over_its_two_ends_eV": {"r²SCAN": [0.79, 0.72]}, "top_over_the_lowest_form_eV": {"r²SCAN": 1.12}}], "lowest_route_along_[001]": {"hops_in_a_repeat": 2, "repeat_A": {"[001]": 3.8, "[1-20]": 0.0}, "highest_hop": 1, "migration_barrier_eV": {"r²SCAN": 0.38, "PBEsol": 0.47, "RPBE": 0.3}}, "lowest_route_along_[1-20]": {"hops_in_a_repeat": 3, "repeat_A": {"[001]": 1.9, "[1-20]": 4.25}, "highest_hop": 2, "migration_barrier_eV": {"r²SCAN": 1.12, "PBEsol": 1.25, "RPBE": 1.03}}}], "result": {"in the perfect crystal": {"carried_in_r²SCAN_by": "Cl in place of Rh, with one Rh vacancy", "activation_energy_eV": {"r²SCAN": 2.73, "PBEsol": 3.18, "RPBE": 2.6}}, "along [001]": {"carried_in_r²SCAN_by": "Cl as an interstitial, or on a site beside an interstitial Rh atom", "activation_energy_eV": {"r²SCAN": 0.96, "PBEsol": 1.08, "RPBE": 0.9}}, "along [1-20]": {"carried_in_r²SCAN_by": "Cl as an interstitial, or on a site beside an interstitial Rh atom", "activation_energy_eV": {"r²SCAN": 1.7, "PBEsol": 1.85, "RPBE": 1.64}}, "segregation_energy_eV_negative_if_bound": {"r²SCAN": -1.55, "PBEsol": -1.58, "RPBE": -1.43}, "easiest_top_over_the_lowest_state_in_the_perfect_crystal_eV": {"r²SCAN": -0.59, "PBEsol": -0.5, "RPBE": -0.54}, "easiest_direction_less_the_perfect_crystal_eV": {"r²SCAN": -1.77, "PBEsol": -2.1, "RPBE": -1.7}, "agreement": "The methods agree on the sign. In r²SCAN, PBEsol and RPBE the activation energy is lower along the boundary. They span 0.40 eV, or 19% of the largest.", "with_the_segregation_energy_counted": {"about": "That difference plus the segregation energy is the change in the activation energy of the flux of Cl, while it's dilute and in equilibrium with the perfect crystal. A strongly bound one soon fills its sites, and then gains less.", "easiest_direction_less_the_perfect_crystal_eV": {"r²SCAN": -3.32, "PBEsol": -3.68, "RPBE": -3.13}, "agreement": "The methods agree on the sign. In r²SCAN, PBEsol and RPBE that flux has a lower activation energy along the boundary. They span 0.55 eV, or 15% of the largest."}, "log10_rates": {"about": "The common logarithm of (kT/h) exp(−E/kT), per second, with that activation energy as E. The prefactor is assumed, and entropies and correlation are left out, so it may be off by a few powers of ten.", "at_100_C": {"easiest direction": {"r²SCAN": -0.1, "PBEsol": -1.7, "RPBE": 0.7, "spread": 2.4}, "perfect crystal": {"r²SCAN": -24.0, "PBEsol": -30.1, "RPBE": -22.2, "spread": 7.9}}, "at_400_C": {"easiest direction": {"r²SCAN": 6.0, "PBEsol": 5.1, "RPBE": 6.4, "spread": 1.3}, "perfect crystal": {"r²SCAN": -7.3, "PBEsol": -10.7, "RPBE": -6.3, "spread": 4.4}}}}, "structures": {"of": "Cl as an interstitial, or on a site beside an interstitial Rh atom, at the boundary, relaxed in r²SCAN", "cell_A": [[9.5016, -4.2492, 0.0], [0.0, 8.4984, 0.0], [0.0, 0.0, 26.248]], "boundary_at_z_A": 13.12, "symbols": "Rh Rh Rh Rh Rh Rh Rh Rh Rh Rh Rh Rh Rh Rh Rh Rh Rh Rh Rh Rh Rh Rh Rh Rh Rh Rh Rh Rh Rh Rh Rh Rh Rh Rh Rh Rh Rh Rh Rh Rh Rh Rh Rh Rh Rh Rh Rh Rh Rh Rh Rh Rh Rh Rh Rh Rh Rh Rh Rh Rh Rh Rh Rh Rh Rh Rh Rh Rh Rh Rh Rh Rh Rh Rh Rh Rh Rh Rh Rh Rh Rh Rh Rh Rh Rh Rh Rh Rh Rh Rh Rh Rh Rh Rh Rh Rh Rh Rh Rh Rh Rh Rh Rh Rh Rh Rh Rh Rh Rh Rh Rh Rh Rh Rh Rh Rh Rh Rh Rh Rh Rh Rh Rh Rh Rh Rh Rh Rh Rh Rh Rh Rh Rh Rh Rh Rh Rh Rh Rh Rh Rh Rh Rh Rh Rh Rh Rh Rh Rh Rh Cl", "lowest_form_A": [[0.95, 2.61, 1.15], [2.85, 0.88, 1.79], [2.85, 0.83, 24.38], [0.95, 2.54, 25.02], [0.95, 0.02, 26.21], [4.75, 2.61, 1.15], [6.65, 0.88, 1.79], [6.65, 0.83, 24.38], [4.75, 2.54, 25.02], [4.75, 0.02, 26.21], [2.85, 6.86, 1.15], [4.75, 5.13, 1.79], [4.75, 5.08, 24.38], [2.85, 6.79, 25.02], [2.85, 4.27, 26.21], [8.55, 2.61, 1.15], [10.45, 0.88, 1.79], [10.45, 0.83, 24.38], [8.55, 2.54, 25.02], [8.55, 0.02, 26.21], [6.65, 6.86, 1.15], [8.55, 5.13, 1.79], [8.55, 5.08, 24.38], [6.65, 6.79, 25.02], [6.65, 4.27, 26.21], [-0.95, 3.43, 2.68], [0.95, 1.71, 3.56], [2.85, 0.02, 4.36], [-0.95, 2.56, 5.23], [0.95, 0.87, 6.09], [0.95, 3.43, 6.89], [2.85, 1.74, 7.76], [0.96, 0.02, 8.6], [0.95, 2.59, 9.43], [2.83, 0.9, 10.28], [-0.94, 3.42, 11.22], [0.94, 1.7, 11.89], [0.95, 4.22, 13.09], [0.94, 1.66, 14.28], [-0.94, 3.39, 14.94], [2.83, 0.86, 15.88], [0.95, 2.55, 16.73], [-0.96, 4.23, 17.53], [2.85, 1.69, 18.41], [0.95, 3.38, 19.28], [0.95, 0.82, 20.07], [-0.95, 2.51, 20.94], [0.95, 4.22, 21.8], [0.95, 1.65, 22.6], [-0.95, 3.38, 23.48], [2.85, 3.43, 2.68], [4.75, 1.71, 3.56], [6.65, 0.02, 4.36], [2.85, 2.57, 5.22], [4.75, 0.88, 6.08], [4.76, 3.43, 6.88], [6.65, 1.73, 7.76], [4.75, 0.03, 8.61], [4.75, 2.58, 9.43], [6.66, 0.86, 10.32], [2.84, 3.42, 11.23], [4.71, 1.72, 11.88], [4.73, 4.16, 13.09], [4.71, 1.68, 14.29], [2.84, 3.38, 14.94], [6.66, 0.83, 15.84], [4.75, 2.54, 16.74], [2.85, 4.22, 17.54], [6.65, 1.68, 18.4], [4.75, 3.38, 19.28], [4.75, 0.82, 20.08], [2.85, 2.52, 20.94], [4.75, 4.22, 21.81], [4.75, 1.65, 22.6], [2.85, 3.38, 23.49], [0.95, 7.68, 2.68], [2.85, 5.95, 3.57], [4.75, 4.27, 4.36], [0.95, 6.81, 5.23], [2.86, 5.12, 6.1], [2.86, 7.68, 6.88], [4.76, 5.97, 7.77], [2.85, 4.27, 8.63], [2.83, 6.82, 9.4], [4.74, 5.08, 10.33], [0.98, 7.69, 11.2], [2.81, 5.92, 11.89], [2.75, 8.55, 13.08], [2.82, 5.88, 14.28], [0.98, 7.65, 14.96], [4.74, 5.04, 15.84], [2.83, 6.78, 16.76], [0.96, 8.48, 17.56], [4.76, 5.92, 18.39], [2.86, 7.63, 19.29], [2.85, 5.06, 20.06], [0.95, 6.76, 20.94], [2.85, 8.46, 21.81], [2.85, 5.9, 22.6], [0.95, 7.63, 23.49], [6.65, 3.43, 2.68], [8.55, 1.7, 3.56], [10.45, 0.02, 4.36], [6.65, 2.57, 5.22], [8.55, 0.87, 6.1], [8.55, 3.43, 6.88], [10.45, 1.72, 7.76], [8.54, 0.03, 8.64], [8.56, 2.59, 9.42], [10.45, 0.86, 10.29], [6.66, 3.35, 11.21], [8.66, 1.75, 11.86], [8.6, 4.23, 13.09], [8.66, 1.72, 14.31], [6.66, 3.31, 14.96], [10.45, 0.82, 15.87], [8.56, 2.55, 16.75], [6.65, 4.22, 17.53], [10.45, 1.68, 18.41], [8.55, 3.38, 19.28], [8.55, 0.81, 20.06], [6.65, 2.52, 20.94], [8.55, 4.22, 21.81], [8.55, 1.65, 22.6], [6.65, 3.38, 23.49], [4.75, 7.68, 2.68], [6.65, 5.95, 3.57], [8.55, 4.27, 4.36], [4.75, 6.81, 5.23], [6.65, 5.12, 6.1], [6.65, 7.68, 6.89], [8.55, 5.98, 7.76], [6.65, 4.27, 8.64], [6.66, 6.84, 9.43], [8.59, 5.1, 10.28], [4.63, 7.69, 11.06], [6.77, 5.79, 11.84], [6.84, 9.0, 13.07], [6.76, 5.76, 14.33], [4.63, 7.65, 15.1], [8.58, 5.06, 15.88], [6.66, 6.79, 16.74], [4.75, 8.48, 17.56], [8.55, 5.93, 18.4], [6.65, 7.63, 19.27], [6.65, 5.07, 20.06], [4.75, 6.76, 20.94], [6.65, 8.46, 21.81], [6.65, 5.9, 22.6], [4.75, 7.63, 23.48], [5.48, -1.24, 13.08]], "top_of_the_easiest_route_A": [[0.95, 2.61, 1.15], [2.85, 0.88, 1.79], [2.85, 0.83, 24.38], [0.95, 2.54, 25.02], [0.95, 0.02, 26.21], [4.75, 2.61, 1.15], [6.65, 0.88, 1.79], [6.65, 0.83, 24.38], [4.75, 2.54, 25.02], [4.75, 0.02, 26.21], [2.85, 6.86, 1.15], [4.75, 5.13, 1.79], [4.75, 5.08, 24.38], [2.85, 6.79, 25.02], [2.85, 4.27, 26.21], [8.55, 2.61, 1.15], [10.45, 0.88, 1.79], [10.45, 0.83, 24.38], [8.55, 2.54, 25.02], [8.55, 0.02, 26.21], [6.65, 6.86, 1.15], [8.55, 5.13, 1.79], [8.55, 5.08, 24.38], [6.65, 6.79, 25.02], [6.65, 4.27, 26.21], [-0.95, 3.43, 2.68], [0.95, 1.71, 3.56], [2.85, 0.02, 4.36], [-0.95, 2.57, 5.22], [0.94, 0.87, 6.09], [0.94, 3.44, 6.88], [2.84, 1.74, 7.75], [0.94, 0.02, 8.6], [0.94, 2.58, 9.42], [2.82, 0.86, 10.24], [-0.88, 3.42, 11.15], [0.96, 1.7, 11.89], [0.98, 4.22, 13.1], [0.96, 1.64, 14.28], [-0.89, 3.37, 15.0], [2.82, 0.8, 15.91], [0.94, 2.53, 16.74], [-0.96, 4.23, 17.55], [2.84, 1.68, 18.41], [0.94, 3.38, 19.28], [0.95, 0.81, 20.07], [-0.95, 2.51, 20.94], [0.95, 4.21, 21.81], [0.95, 1.65, 22.6], [-0.95, 3.38, 23.49], [2.85, 3.43, 2.68], [4.75, 1.71, 3.56], [6.65, 0.02, 4.36], [2.85, 2.57, 5.22], [4.76, 0.87, 6.09], [4.76, 3.43, 6.88], [6.65, 1.74, 7.76], [4.77, 0.04, 8.62], [4.74, 2.6, 9.41], [6.65, 0.89, 10.36], [2.8, 3.46, 11.19], [4.5, 1.73, 11.86], [4.7, 4.22, 13.09], [4.55, 1.68, 14.33], [2.8, 3.39, 14.97], [6.65, 0.84, 15.84], [4.74, 2.54, 16.76], [2.86, 4.22, 17.57], [6.65, 1.68, 18.41], [4.75, 3.37, 19.29], [4.75, 0.81, 20.07], [2.85, 2.51, 20.94], [4.75, 4.21, 21.81], [4.75, 1.65, 22.6], [2.85, 3.38, 23.49], [0.95, 7.68, 2.68], [2.85, 5.96, 3.56], [4.75, 4.27, 4.36], [0.95, 6.82, 5.22], [2.86, 5.12, 6.09], [2.86, 7.69, 6.88], [4.76, 5.98, 7.76], [2.86, 4.28, 8.6], [2.86, 6.83, 9.42], [4.73, 5.1, 10.31], [1.0, 7.7, 11.19], [2.84, 5.95, 11.89], [2.83, 8.47, 13.09], [2.84, 5.89, 14.28], [1.0, 7.64, 14.97], [4.73, 5.04, 15.86], [2.86, 6.78, 16.74], [0.94, 8.46, 17.57], [4.76, 5.92, 18.4], [2.86, 7.62, 19.28], [2.86, 5.06, 20.07], [0.95, 6.76, 20.94], [2.85, 8.46, 21.8], [2.85, 5.9, 22.6], [0.95, 7.63, 23.49], [6.65, 3.43, 2.68], [8.55, 1.71, 3.56], [10.45, 0.02, 4.36], [6.65, 2.57, 5.22], [8.55, 0.87, 6.09], [8.54, 3.43, 6.88], [10.46, 1.74, 7.75], [8.53, 0.04, 8.62], [8.56, 2.6, 9.41], [10.48, 0.86, 10.24], [6.65, 3.4, 11.19], [8.8, 1.73, 11.86], [8.6, 4.22, 13.08], [8.75, 1.68, 14.33], [6.65, 3.32, 14.97], [10.48, 0.8, 15.91], [8.56, 2.54, 16.76], [6.65, 4.22, 17.54], [10.46, 1.68, 18.41], [8.55, 3.37, 19.29], [8.55, 0.81, 20.07], [6.65, 2.51, 20.94], [8.55, 4.21, 21.81], [8.55, 1.65, 22.6], [6.65, 3.38, 23.49], [4.75, 7.68, 2.68], [6.65, 5.96, 3.56], [8.55, 4.27, 4.36], [4.75, 6.82, 5.22], [6.65, 5.13, 6.09], [6.65, 7.68, 6.89], [8.54, 5.98, 7.76], [6.65, 4.28, 8.62], [6.65, 6.85, 9.45], [8.57, 5.1, 10.31], [4.69, 7.67, 11.15], [6.65, 5.83, 11.85], [6.65, 10.06, 13.02], [6.65, 5.75, 14.33], [4.7, 7.62, 15.01], [8.57, 5.04, 15.86], [6.65, 6.79, 16.72], [4.76, 8.48, 17.55], [8.54, 5.92, 18.4], [6.65, 7.62, 19.28], [6.65, 5.06, 20.08], [4.75, 6.76, 20.94], [6.65, 8.46, 21.81], [6.65, 5.9, 22.6], [4.75, 7.63, 23.49], [6.65, -0.73, 13.16]]}, "run_times": ["search for forms and paths on the learned potential PET-MAD, 23 runs (107 to 151 atoms): 2 to 2,580 s each on 8 vCPUs (AMD EPYC, Intel Xeon).", "search for forms and paths on the learned potential PET-MAD, 3 runs (149 to 151 atoms): 2 to 5,883 s each on 16 vCPUs (AMD EPYC, Intel Xeon).", "r²SCAN relaxations of forms, paths and saddles in the DFT code, 47 runs (149 to 151 atoms): 114 to 5,612 s each on 16 vCPUs (AMD EPYC, AMD EPYC 9755, Intel Xeon).", "r²SCAN single point, with a search for lower electronic states, in the DFT code, 23 runs (107 to 151 atoms): 35 to 83 s each on one H100.", "PBEsol stresses of the perfect crystal, for its lattice, in the DFT code (1 atoms): 6 s on 16 vCPUs (AMD EPYC).", "PBEsol single point, with a search for lower electronic states, in the DFT code, 12 runs (108 to 151 atoms): 26 to 40 s each on one H100.", "RPBE stresses of the perfect crystal, for its lattice, in the DFT code (1 atoms): 5 s on 16 vCPUs (AMD EPYC).", "RPBE single point, with a search for lower electronic states, in the DFT code, 12 runs (108 to 151 atoms): 20 to 42 s each on one H100.", "r²SCAN single point, with a search for lower electronic states, in the DFT code, 2 runs (108 to 150 atoms): 39 to 61 s each on one H200.", "PBEsol single point, with a search for lower electronic states, in the DFT code, 3 runs (109 to 150 atoms): 217 to 703 s each on 16 vCPUs (AMD EPYC, Intel Xeon, Intel Xeon 6975P-C).", "RPBE single point, with a search for lower electronic states, in the DFT code, 3 runs (109 to 150 atoms): 337 to 832 s each on 16 vCPUs (Intel Xeon, Intel Xeon 6975P-C).", "r²SCAN relaxations of forms, paths and saddles in the DFT code, 7 runs (107 to 109 atoms): 386 to 1,886 s each on 8 vCPUs (AMD EPYC, Intel Xeon).", "PBEsol single point, with a search for lower electronic states, in the DFT code, 2 runs (107 atoms): 249 to 360 s each on 8 vCPUs (AMD EPYC, Intel Xeon).", "RPBE single point, with a search for lower electronic states, in the DFT code, 2 runs (107 atoms): 237 to 432 s each on 8 vCPUs (AMD EPYC, Intel Xeon).", "r²SCAN single point, with a search for lower electronic states, in the DFT code, 3 runs (109 atoms): 240 to 872 s each on 16 vCPUs (AMD EPYC, Intel Xeon).", "PBEsol single point, with a search for lower electronic states, in the DFT code (108 atoms): 25 s on one H200.", "RPBE single point, with a search for lower electronic states, in the DFT code (108 atoms): 25 s on one H200."]}